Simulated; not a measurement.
{"series": "Pairs of In on a site of Sn with a defect on a site of Sn in rutile SnO2, at the charge -1", "what_changes": "the partner", "about": "These values are gathered from the members' own records, and the series may have further members that aren't given here. A pair of members is compared in the methods that have both. The methods disagree on it if two put it in opposite orders, each by more than any stated margin, and it's otherwise too close to tell if one is within that margin. Signs are counted likewise. A percentage is null where the mean size is within the margin. Agreement between methods doesn't show that they're right.", "quantities": [{"quantity": "the relaxation volume with the Fermi level tied to the valence band's edge, in Å³", "methods_and_checks": ["Plane-wave PAW DFT, from supercells' stresses, with each method on its own lattice. Against measurements, and as a share of their mean size, HSE06 missed the volumes of 12 dopants in Si, Ge, GaAs and diamond by 20% on average, the pressure shifts of 16 levels in Si, Ge, GaAs and InP by 19%, and the traceless dipoles of 6 defects in Si and diamond by 26%, with every clear sign right. Most of those levels' shifts are largely the band's own. No other host was checked, and so no oxide or nitride."], "members": [{"member": "Al on a site of Sn", "HSE06": -2.4, "DD-r²SCAN": -2.2, "r²SCAN": -3.3}, {"member": "Ga on a site of Sn", "HSE06": 1.3, "DD-r²SCAN": 1.2, "r²SCAN": 0.3}, {"member": "In on a site of Sn", "HSE06": 10.0, "DD-r²SCAN": 9.7, "HSEsol": 9.4}], "agreement": {"margin": 0.7, "all methods": {"on_each_member's_sign": {"agree": 2, "disagree": 0, "too_close_to_tell": 1}, "on_each_pair's_order": {"agree": 3, "disagree": 0}}, "DD-r²SCAN against HSE06": {"on_each_member's_sign": {"agree": 3, "disagree": 0}, "on_each_pair's_order": {"agree": 3, "disagree": 0}, "mean_difference": -0.0667, "mean_absolute_difference_as_percent_of_the_mean_size": 4.4, "mean_absolute_difference_in_changes_between_members_as_percent_of_their_mean_size": 4.0}, "r²SCAN against HSE06": {"on_each_member's_sign": {"agree": 1, "disagree": 0, "too_close_to_tell": 1}, "on_each_pair's_order": {"agree": 1, "disagree": 0}, "mean_difference": -0.95, "mean_absolute_difference_as_percent_of_the_mean_size": 51.4, "mean_absolute_difference_in_changes_between_members_as_percent_of_their_mean_size": 2.7}}}]}